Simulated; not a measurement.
{"series": "Local modes of C_O–N_O in α-quartz SiO₂, by charge", "what_changes": "the charge", "about": "These values are gathered from the members' own records, and the series may have further members that aren't given here. A pair of members is compared in the methods that have both. The methods disagree on it if two put it in opposite orders, each by more than any stated margin, and it's otherwise too close to tell if one is within that margin. Signs are counted likewise. A percentage is null where the mean size is within the margin. Agreement between methods doesn't show that they're right.", "quantities": [{"quantity": "the harmonic wavenumber of the highest local vibrational mode of the defect's light atoms and their neighbours, in cm⁻¹", "methods_and_checks": ["Plane-wave PAW DFT in VASP, by finite displacements, in cells of 64 to 224 sites. Each method relaxes the defect itself, on one fixed lattice. A mode counts as local only outside the host's phonon bands, so a defect with none may still vibrate faster than one whose mode lies in a gap between them. Another method's value is for the mode that is highest in r²SCAN, though it may not be that method's own highest. It's r²SCAN's value times their ratio, which may be from a smaller cell or fewer k-points. A small v is a vacancy. For modes of heavier atoms, r²SCAN passed a check against 45 measured lines in semiconductors, with none in an oxide. It found no mode for one. Its harmonic values of the rest were 2.0% off on average and 9% at worst, and its changes between defects in one host were 8% off, with the right sign in 269 of the 270 that were over 3%. HSE06 was about 2% off, and PBEsol and RPBE 3 to 4% too low."], "members": [{"member": "0", "note": "In r²SCAN it lies in the gap between the host's phonon bands, from 861 to 1062 cm⁻¹. The light atom with the largest share is N (12%), which is nearest to C at 1.47 Å and Si at 1.75 Å.", "r²SCAN": 975.0, "HSE06": 986.0, "PBEsol": 950.0, "RPBE": 943.0}, {"member": "+1", "note": "In r²SCAN it lies 13% above the host's phonon bands. The light atom with the largest share is C (54%), which is nearest to N at 1.33 Å and Si at 1.94 Å.", "r²SCAN": 1390.0, "HSE06": 1458.0, "PBEsol": 1395.0, "RPBE": 1372.0}], "agreement": {"margin": 10.0, "all methods": {"on_each_member's_sign": {"agree": 2, "disagree": 0}, "on_each_pair's_order": {"agree": 1, "disagree": 0}}, "HSE06 against r²SCAN": {"on_each_member's_sign": {"agree": 2, "disagree": 0}, "on_each_pair's_order": {"agree": 1, "disagree": 0}, "mean_difference": 39.5, "mean_absolute_difference_as_percent_of_the_mean_size": 3.3, "mean_absolute_difference_in_changes_between_members_as_percent_of_their_mean_size": 13.7}, "PBEsol against r²SCAN": {"on_each_member's_sign": {"agree": 2, "disagree": 0}, "on_each_pair's_order": {"agree": 1, "disagree": 0}, "mean_difference": -10.0, "mean_absolute_difference_as_percent_of_the_mean_size": 1.3, "mean_absolute_difference_in_changes_between_members_as_percent_of_their_mean_size": 7.2}, "RPBE against r²SCAN": {"on_each_member's_sign": {"agree": 2, "disagree": 0}, "on_each_pair's_order": {"agree": 1, "disagree": 0}, "mean_difference": -25.0, "mean_absolute_difference_as_percent_of_the_mean_size": 2.1, "mean_absolute_difference_in_changes_between_members_as_percent_of_their_mean_size": 3.4}}}]}